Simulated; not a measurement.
{"material": "Pm-3m FeCo(110) on R3m BaTiO₃(11-20)", "family": "metals on semiconductors and insulators", "design": {"substrate": "BaTiO3 R3m", "film": "FeCo", "fit": 1}, "method": "One abrupt interface between two stoichiometric slabs in vacuum, at 0 K, with the film strained to the substrate. Indices are on the axes of each space group's standard setting. Each crystal was relaxed beforehand in r²SCAN+rVV10 in VASP. The learned potential PET-MAD ranked its faces and endings, and with D3 chose the arrangement, and but for magnetic metals and some other magnets set the film's thinning and inner displacements and each slab's far face, which DFT holds as they are. r²SCAN+rVV10 in our DFT code (PAW, 480 eV, dipole correction) relaxed up to 6 Å on each side of the interface, and the same atoms of each slab alone, for up to three pairs of endings. The values are those of the pair with the highest work of separation less the cost of its two cuts, which is the potential's less what the bare slabs gain in DFT. Band edges are those of the unstrained bulk crystals in HSE06, plus any spin–orbit shift from r²SCAN in VASP, lined up by the atoms' potentials in each slab's middle, and followed to the interface along any field there.", "check_against_measurements": {"summary": "The barriers were compared with published measurements on 249 pairs, whatever face was measured and with a pair's two barriers related by its measured gap, and were 0.45 eV off for electrons and 0.53 for holes (root mean square), with the largest misses on wide gaps. Their differences between two substrates under one metal beat predicting none, though for electrons only narrowly without the gaps of over 5 eV, but those between two metals on one substrate didn't: they were 0.44 eV off against 0.38, though 70% of those measured at 0.2 eV or more had the right sign. The works were compared with those of 62 pairs, mostly from liquid drops on ceramics or glass and then raised by 28% (the median by which the solid metals' calculated surface energies exceed their liquids' measured surface tensions), and were 0.76 J/m² too high on average, most of all on nitrides, SiC and diamond, and their differences were worse than predicting none (1.04 against 0.54 J/m²). The dipole is unchecked. Where two metals' barriers were calculated to differ by 0.65 eV or more, the measured difference was typically a third of that, so a ranking of metals is the calculation's, and may not hold in real contacts. The 25 electron barriers that were calculated at 0.6 eV or less, with 1.5 eV or more for holes, were 0.5 eV too low on average. About a fifth of the library was added after this comparison: most of its magnets, ordered alloys and semimetals, every crystal of over 24 atoms, and those with Pr, Nd or a noble gas. Eleven electron barriers with those metals, seven of them Cr's, were then 0.77 eV off, or 0.43 without Cr on BN, which was 2.2 eV too low. Three more were stopped unfinished.", "properties": {"electron barrier": {"bar": "missed, with an error in a change of substrate of 0.63 eV, against a bar of 0.40 and 1.31 for predicting no change", "least_change_taken_as_resolved": "0.65 eV"}, "hole barrier": {"bar": "missed, with an error in a change of substrate of 0.80 eV, against a bar of 0.40 and 1.71 for predicting no change", "least_change_taken_as_resolved": "0.8 eV"}}, "failed": {"a barrier's change between two metals on one substrate": "an error of 0.44 eV, against a bar of 0.40 and 0.38 for predicting no change", "work of separation": "an error in a change of 1.04 J/m², against a bar of 0.45 and 0.54 for predicting no change"}}, "known_limit": "Against measurements of liquid metals on crystals with a gap, this method's works of separation did worse than predicting no change. They are those of ideal, clean faces, and can be many times the measured ones, above all on diamond, SiC and nitrides.", "warnings": ["Nothing tests how far the two crystals would react in time, or whether this interface could be grown. Other faces, endings or oxygen contents can give very different values."], "caution": "Some of these results are doubtful; see the notes after them.", "substrate": {"formula": "BaTiO3", "space_group": "R3m", "lattice_lengths_A": [5.654, 5.654, 6.944], "face": "(11-20)", "cells_in_the_ending": 1, "outer_planes_before_relaxing": "O, BaTiO at 1.4 Å, O₂ at 2.8 Å (the cut goes through a plane of O₂, and leaves it partly filled, with O)", "on_the_relaxed_bare_face": "each element's outermost atom lies at a depth of 0.0 Å for O, 1.0 Å for Ba and 1.2 Å for Ti", "hse06_gap_eV": 3.67, "r2scan_rvv10_gap_without_spin_orbit_coupling_eV": 2.6, "spin_orbit_coupling_included": true, "bare_ionisation_energy_eV": 7.02, "bare_electron_affinity_eV": 3.35}, "film": {"formula": "FeCo", "space_group": "Pm-3m", "lattice_lengths_A": [2.828, 2.828, 2.828], "face": "(110)", "cells_in_the_ending": 1, "outer_planes_before_relaxing": "FeCo, FeCo at 2.0 Å", "on_the_relaxed_bare_face": "each element's outermost atom lies at a depth of 0.0 Å for Fe and 0.1 Å for Co", "note": "The lattice lengths are the unstrained crystal's, and the bare levels the strained film's.", "bare_work_function_eV": 5.02}, "fit": "2 cells of FeCo(110) on 1 of BaTiO₃(11-20), with [1-10] along [1-10-1], in 22.7 Å² and 59 atoms; the film is strained by +0.2% and +0.0% in the plane and −0.1% along its normal", "values": {"electron_barrier_eV": 0.24, "hole_barrier_eV": 3.42, "work_of_separation_J_per_m2": 1.57, "shortest_distance_across_A": 2.06, "interface_dipole_eV": 1.42}, "standard_errors": {"electron_barrier_eV": 0.2, "hole_barrier_eV": 0.2, "interface_dipole_eV": 0.2}, "definitions": {"electron_barrier_eV": "The substrate's conduction edge less the Fermi level.", "hole_barrier_eV": "The Fermi level less the substrate's valence edge.", "work_of_separation_J_per_m2": "The energy to part the interface into two relaxed slabs, with the film still strained.", "shortest_distance_across_A": "The shortest distance between an atom of the substrate and one of the film.", "interface_dipole_eV": "How far joining raises the film's levels against the substrate's, from where a common vacuum level puts them.", "standard_errors": "Rough allowances for tied endings, a field in a slab, charge in r²SCAN's bands or a semimetal's gap on the k-mesh. They aren't statistical, and leave out the method's own error."}, "search": ["the learned potential PET-MAD, with D3's dispersion, relaxed 32 placings, and has a work of separation of 2.02 J/m² for this one", "BaTiO₃ ends, before relaxing and in one cell of its face, in O, BaTiO at 1.4 Å, O₂ at 2.8 Å (the cut goes through a plane of O₂, and leaves it partly filled, with O)", "FeCo ends, before relaxing and in one cell of its face, in FeCo, FeCo at 2.0 Å", "the potential has no spin, and was given Cr in place of Fe and Ni in place of Co", "in the search, ferromagnetic FeCo kept its bulk's structure throughout"], "other_endings": [], "bonding": "shortest distance across 2.06 Å (Fe–O, the film's atom first); contacts within 1.17 times their covalent radii and 0.7 Å of both atoms' shortest: Fe–O 8.8 per nm² at 2.06–2.07 Å, Co–O 4.4 per nm² at 2.13 Å, Co–Ba 4.4 per nm² at 3.30 Å", "structure": {"cell_A": [[4.002, 0.0, 0.0], [0.015, 5.664, 0.0], [0.0, 0.0, 44.8]], "symbols": "O Ba Ti O O O Ba Ti O O O Ba Ti O O O Ba Ti O O O Ba Ti O O O Ba Ti O O O Ba Ti O O Fe Co Fe Co Fe Co Fe Co Fe Co Fe Co Fe Co Fe Co Fe Co Fe Co Fe Co Fe Co", "substrate_atoms": 35, "positions_from_the_learned_potential_A": [[1.98, 4.23, 6.97], [4.0, 5.64, 8.0], [2.0, 3.03, 8.23], [3.96, 2.67, 8.15], [1.97, 4.16, 9.64], [1.96, 1.24, 9.49], [4.01, 2.82, 11.0], [2.06, 0.08, 10.95], [3.94, 5.61, 10.95], [1.96, 1.34, 12.37], [1.97, 4.17, 12.4], [4.01, 5.66, 13.8], [2.05, 2.89, 13.8], [3.94, 2.77, 13.8], [1.97, 4.17, 15.19], [1.96, 1.34, 15.23], [4.01, 2.83, 16.62], [2.04, 0.05, 16.62], [3.95, 5.6, 16.62], [1.96, 1.34, 18.02], [1.97, 4.17, 18.06], [4.01, 5.66, 19.45], [2.05, 2.89, 19.45], [3.94, 2.77, 19.45], [1.99, 4.2, 20.89], [1.98, 1.36, 20.94], [3.98, 2.79, 22.27], [1.97, 5.65, 22.24], [0.02, 5.61, 22.29], [2.0, 1.33, 23.8], [2.01, 4.19, 23.73], [4.02, 5.58, 25.01], [1.88, 2.79, 25.04], [0.03, 2.74, 25.08], [2.01, 4.19, 26.59], [0.53, 2.78, 37.83], [2.54, 4.19, 37.83], [2.53, 2.78, 35.83], [0.54, 4.19, 35.83], [0.53, 2.78, 33.83], [2.54, 4.19, 33.83], [2.53, 2.78, 31.84], [0.54, 4.19, 31.84], [0.53, 2.78, 29.84], [2.54, 4.19, 29.84], [2.53, 2.78, 27.84], [0.54, 4.19, 27.84], [0.54, 5.61, 37.83], [2.53, 1.36, 37.83], [2.54, 5.61, 35.83], [0.53, 1.36, 35.83], [0.54, 5.61, 33.83], [2.53, 1.36, 33.83], [2.54, 5.61, 31.84], [0.53, 1.36, 31.84], [0.54, 5.61, 29.84], [2.53, 1.36, 29.84], [2.54, 5.61, 27.84], [0.53, 1.36, 27.84]], "relaxed_positions_A": [[1.98, 4.23, 6.97], [4.0, 5.64, 8.0], [2.0, 3.03, 8.23], [3.96, 2.67, 8.15], [1.97, 4.16, 9.64], [1.96, 1.24, 9.49], [4.01, 2.82, 11.0], [2.06, 0.08, 10.95], [3.94, 5.61, 10.95], [1.96, 1.34, 12.37], [1.97, 4.17, 12.4], [4.01, 5.66, 13.8], [2.05, 2.89, 13.8], [3.94, 2.77, 13.8], [1.97, 4.17, 15.19], [1.96, 1.34, 15.23], [4.01, 2.83, 16.62], [2.04, 0.05, 16.62], [3.95, 5.6, 16.62], [1.96, 1.34, 18.02], [1.97, 4.17, 18.06], [4.01, 5.66, 19.45], [2.05, 2.89, 19.45], [3.94, 2.77, 19.45], [1.99, 4.21, 20.89], [1.98, 1.37, 20.94], [3.98, 2.8, 22.25], [1.99, 5.67, 22.23], [0.01, 5.62, 22.32], [2.01, 1.32, 23.85], [2.01, 4.2, 23.76], [4.0, 5.61, 25.11], [1.9, 2.85, 24.99], [0.04, 2.77, 25.06], [2.05, 3.88, 26.67], [0.46, 2.44, 38.06], [2.46, 3.86, 38.06], [2.46, 2.44, 36.07], [0.46, 3.86, 36.07], [0.46, 2.44, 34.07], [2.46, 3.86, 34.07], [2.46, 2.44, 32.07], [0.47, 3.86, 32.08], [0.45, 2.46, 30.07], [2.46, 3.85, 30.06], [2.46, 2.37, 28.02], [0.49, 3.85, 28.11], [0.46, 5.28, 38.06], [2.45, 1.03, 38.06], [2.46, 5.28, 36.07], [0.45, 1.03, 36.07], [0.46, 5.28, 34.07], [2.45, 1.03, 34.07], [2.47, 5.28, 32.07], [0.46, 1.02, 32.08], [0.46, 5.26, 30.07], [2.45, 1.03, 30.07], [2.45, 5.34, 28.06], [0.45, 1.03, 28.19]], "largest_force_eV_per_A": 0.079}, "notes_on_the_results": {"warnings": ["BaTiO₃'s bare levels, and so the dipole, are those of its partly filled plane, and may be far from a real surface's. So may the line-up, where the crystals hardly bond.", "The Fermi level has reached r²SCAN's own conduction band, whose carriers hold it back, so the barriers are less sure. The edges are read just behind the relaxed atoms."]}, "run_times": ["structure search with the learned potential PET-MAD and D3 (59 atoms): 195 s on 16 vCPUs (AMD EPYC).", "r²SCAN+rVV10 potentials and edges of a bulk crystal in our DFT code (5 atoms): 8 s on 16 vCPUs (Intel Xeon).", "HSE06 band edges of a bulk crystal in our DFT code (5 atoms): 6 s on 16 vCPUs (AMD EPYC).", "r²SCAN+rVV10 relaxation of a slab in our DFT code, 3 runs (24 to 59 atoms): 78 to 917 s each on 16 vCPUs (AMD EPYC, Intel Xeon).", "r²SCAN+rVV10 single point of a slab in our DFT code, 3 runs (24 to 59 atoms): 56 to 456 s each on 16 vCPUs (AMD EPYC, Intel Xeon)."]}